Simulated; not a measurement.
{"series": "Thermal ALD from Mo(CO)6 and N2H4", "what_changes": "the film or its face", "about": "These values are gathered from the members' own records, and the series may have further members that aren't given here. A pair of members is compared in the methods that have both. The methods disagree on it if two put it in opposite orders, each by more than any stated margin, and it's otherwise too close to tell if one is within that margin. Signs are counted likewise. A percentage is null where the mean size is within the margin. Agreement between methods doesn't show that they're right.", "quantities": [{"quantity": "the lowest temperature at which the film grows, limited or not, in K", "methods_and_checks": ["Our own mean-field simulations of thermal ALD on one face of the film, every 25 °C from 50 to 650 °C, with rate constants from plane-wave DFT: rev-vdW-DF2's structures and vibrations, and each functional's single points. Doses are 10 Pa of the precursor for 2 s and 100 Pa of each co-reactant for 10 s. optB88-vdW is close kin to rev-vdW-DF2, and RPBE has no dispersion, which can give a molecule a false barrier to landing. The model has only the film's own surface and buries free carbon only where a quantity says so, so it can miss the decomposition that ends a real window. It assumes that by-products never return, so that an uphill cycle can run, that a dose of Si or B limits itself, and that just one layer of a compound film can react in a cycle, and mixes freely. It also assumes that H and a co-reactant's own species don't crowd the precursor's, though in DFT's layers they do. Many windows rest on that, so a note gives rev-vdW-DF2's value with shared crowding where it differs. Each cycle has its own list of steps, whose choice can change a carbon-bearing precursor's growth hundreds of times, and decide whether there is any. A full layer can jam, since a step's products need their whole size in it, which can give a false lack of growth. Growth can be very sensitive to those sizes: making one residue 7% smaller cut one cycle's a hundredfold, and giving fragments that differ only in H their own sizes, in place of one, moved some onsets by over 200 K, in several functionals alike. Growth counts as the film's where it's near its composition, the precursor doesn't go on depositing with its residues, and no one foreign solid stays favoured, with over one atom a nm² of its foreign elements on the face, through all the doses (in unlimited growth, the precursor's) of the last cycle, or of most of the last ones where they swing. One usually is after some dose, so a real film may be impure. Growth doesn't count as self-limited where a longer dose of the precursor, or of a co-reactant with Al or Zn, was found to raise the deposit steeply, to several layers. All four functionals put every checked deposition from a halide, a carbonyl or RuO4 too far uphill, by about half of its enthalpy's mean size, so a lack of growth, or etching, may be false even where they agree. This model missed our pass mark against published processes (70% of each outcome right, and temperatures within 50 K, better than guessing their median and 75% in order). So did an earlier version, whose cases guided its changes. It ran at its own doses, on flat faces, and is fitted to no case, but wasn't built blind to any. Growth counted, self-limited or not, at any temperature that the paper tried, unless one foreign solid stayed favoured. The figures are rev-vdW-DF2's. Its new cases are too few for a pass. Of 6 processes that grew the metal, it grew it in 3, but all of those are just old cases with one more dose. In 6 that grew an oxide or a nitride, it grew no metal, but nothing else either. For 7 precursors, its temperatures of decomposition were a mean 219 K from the published ones (42% of the absolute temperature; +162 K with its sign), or 120 K (23%; +40 K) if their carbon can become graphite, against 85 K for guessing their median. Many of the published ones are only upper bounds, and one is disputed. On the old cases, which are no test of the changes, it grew the metal in 19 of the 24 that did (RPBE in 4, and rev-vdW-DF2 in 2 if every adsorbate crowds every other), and wrongly in 3 of the 11 that didn't. It was off by 78 K (16%; +58 K) in 18 lowest reported temperatures of growth, against 47 K for guessing, and by 267 K (50%; +255 K) in 8 of decomposition, or 126 K (24%; +37 K) with graphite, against 86 K. Temperatures outside 50 to 650 °C count as those ends, and without graphite 9 of the 15 precursors didn't decompose below 650 °C. Most of the processes that grew the metal burn the ligands of Ru, Rh or Ir, and none confirms the model's growth from a chloride, or of a silicide or an aluminide. The model also missed our pass mark on published processes for Co, Cu, Ni, Pt, W and four nitrides, with no silicide or aluminide among them. They were listed beforehand, but the model was then changed after runs on closely related cycles, and a few weren't calculated. In rev-vdW-DF2 it grew the metal in 13 of 15 that did (7 if every adsorbate crowds every other, and 4 in RPBE), though two of those were only a Cu precursor's own decomposition. The count stayed at 13 until more of nitrogen's steps were added, which made it 14, but that came after these results had been seen, so the gain is no test. It grew the metal in just 2 of 12 more that had been set aside as poorer tests. It grew a conducting nitride in 2 of 10 that did, and only from 450 °C. Of 28 that gave an oxide, another nitride or nothing, it wrongly grew the conductor in 11 (4 with that crowding), and nothing in 14. With O₂ or O₃ as the only co-reactant, all 12 processes of Co, Cu, Ni and W really gave oxides, but it gave the metal in 7. It was off by a mean 122 K (23% of the absolute temperature; +89 K with its sign) in 11 lowest reported temperatures of growth, most of all on the nitrides, against 79 K for guessing their median. In 11 temperatures of decomposition, many only bounds and none on Cu or Ni, it was off by 264 K (51%; +264 K), or 135 K (26%; +84 K) with graphite, against 66 K. Those figures count as 650 °C the 2 that didn't grow below that, and the 7 that didn't decompose (1 with graphite)."], "members": [{"member": "Mo(110)", "note": "With shared crowding, none. The cycles already deposit from 398 K in rev-vdW-DF2 (solid C), 423 K in r²SCAN+rVV10 (solid C), 398 K in optB88-vdW (solid C) and 323 K in RPBE (solid C), and only the favouring of that solid keeps this from counting. How much of it would form wasn't calculated. The precursor's carbon has no sink in the model's main runs, so any that stays shuts the face, and limits the growth by assumption. A lack of deposition by the precursor alone, or a window's upper end, is therefore no sign that it's stable. In the other limit, if its carbon can also become graphite with no barrier, which may be too easy, the precursor alone first goes on depositing at 125 °C in rev-vdW-DF2. Only bare C atoms and chains become graphite, so any other fragments can jam the face, and delay that by over 100 K. Near or below the simulated amounts of NH*, N* and O*, DFT's layers rebuild the face or react, so their saturation is unsure, and a real face may go on reacting.", "rev-vdW-DF2": 748.0, "r²SCAN+rVV10": 773.0, "optB88-vdW": 748.0, "RPBE": 773.0}, {"member": "Mo(111)", "note": "None up to 923 K in rev-vdW-DF2, r²SCAN+rVV10, optB88-vdW and RPBE. The cycles already deposit from 923 K in rev-vdW-DF2 (solid MoC), 898 K in optB88-vdW (solid MoC) and 573 K in RPBE (solid Mo2C), and only the favouring of that solid keeps this from counting. How much of it would form wasn't calculated. The precursor's carbon has no sink in the model's main runs, so any that stays shuts the face, and limits the growth by assumption. A lack of deposition by the precursor alone, or a window's upper end, is therefore no sign that it's stable. In the other limit, if its carbon can also become graphite with no barrier, which may be too easy, the precursor alone first goes on depositing at 100 °C in rev-vdW-DF2. Only bare C atoms and chains become graphite, so any other fragments can jam the face, and delay that by over 100 K. In r²SCAN+rVV10 the equations couldn't be integrated at some temperatures up to 400 °C, which count as giving no growth. Growth counts as self-limited at 200 °C in optB88-vdW, though it's unlimited at a lower temperature. Only thresholds tell the two apart, so it may still rise in step with the dose. Near or below the simulated amounts of N*, DFT's layers rebuild the face or react, so their saturation is unsure, and a real face may go on reacting."}, {"member": "Mo(321)", "note": "None up to 923 K in rev-vdW-DF2, r²SCAN+rVV10, optB88-vdW and RPBE. With shared crowding, 598 K. The cycles already deposit from 373 K in rev-vdW-DF2 (solid C), 548 K in r²SCAN+rVV10 (solid C), 573 K in optB88-vdW (solid C) and 498 K in RPBE (solid Mo2C), and only the favouring of that solid keeps this from counting. How much of it would form wasn't calculated. In the model all sites are alike, and each fragment and top has the best place that was found, so on this face every site can act as the step's edge, and the terraces have no paths of their own. The precursor's carbon has no sink in the model's main runs, so any that stays shuts the face, and limits the growth by assumption. A lack of deposition by the precursor alone, or a window's upper end, is therefore no sign that it's stable. In the other limit, if its carbon can also become graphite with no barrier, which may be too easy, the precursor alone first goes on depositing at 100 °C in rev-vdW-DF2. Only bare C atoms and chains become graphite, so any other fragments can jam the face, and delay that by over 100 K. Growth counts as self-limited at 175 and 225 to 250 °C in r²SCAN+rVV10; 200 to 225 °C in optB88-vdW; 150 to 200 °C in RPBE, though it's unlimited at a lower temperature. Only thresholds tell the two apart, so it may still rise in step with the dose. Near or below the simulated amounts of C* and N*, DFT's layers rebuild the face or react, so their saturation is unsure, and a real face may go on reacting."}, {"member": "β-Mo₂N(001)", "note": "None up to 923 K in rev-vdW-DF2, r²SCAN+rVV10 and optB88-vdW. On a nitride the model has only some of the states through which a real cycle may run, and the metal has to lose its halogens and organic ligands before it joins the film. That can decide the outcome, so a lack of growth may be false. In rev-vdW-DF2 a deposit of another composition grows at 225 to 650 °C, which doesn't count as the film. At 225 °C the solids gain 1.0 N for each Mo. Any metal from the precursor by itself grows at this compound face's rates, though it would soon cover the face, so such growth may be false. The precursor's carbon has no sink in the model's main runs, so any that stays shuts the face, and limits the growth by assumption. A lack of deposition by the precursor alone, or a window's upper end, is therefore no sign that it's stable. In the other limit, if its carbon can also become graphite with no barrier, which may be too easy, the precursor alone first goes on depositing at 225 °C in rev-vdW-DF2. Only bare C atoms and chains become graphite, so any other fragments can jam the face, and delay that by over 100 K. At 225 °C in r²SCAN+rVV10, where no growth is given, Mo starts to deposit within 200 more cycles, though perhaps not as the pure film. A functional was run so long at one temperature at most, so growth may start late at others too. In rev-vdW-DF2 at 250 to 400 °C a dose converts or removes nearly all of the main solid in the one layer within reach, so with a deeper reach it might go on. Near or below the simulated amounts of N*, DFT's layers rebuild the face or react, so their saturation is unsure, and a real face may go on reacting."}]}, {"quantity": "the lowest temperature at which the precursor by itself goes on depositing its metal, or a carbide, nitride, oxide or phosphide of it, in K", "methods_and_checks": ["Our own mean-field simulations of thermal ALD on one face of the film, every 25 °C from 50 to 650 °C, with rate constants from plane-wave DFT: rev-vdW-DF2's structures and vibrations, and each functional's single points. Doses are 10 Pa of the precursor for 2 s and 100 Pa of each co-reactant for 10 s. optB88-vdW is close kin to rev-vdW-DF2, and RPBE has no dispersion, which can give a molecule a false barrier to landing. The model has only the film's own surface and buries free carbon only where a quantity says so, so it can miss the decomposition that ends a real window. It assumes that by-products never return, so that an uphill cycle can run, that a dose of Si or B limits itself, and that just one layer of a compound film can react in a cycle, and mixes freely. It also assumes that H and a co-reactant's own species don't crowd the precursor's, though in DFT's layers they do. Many windows rest on that, so a note gives rev-vdW-DF2's value with shared crowding where it differs. Each cycle has its own list of steps, whose choice can change a carbon-bearing precursor's growth hundreds of times, and decide whether there is any. A full layer can jam, since a step's products need their whole size in it, which can give a false lack of growth. Growth can be very sensitive to those sizes: making one residue 7% smaller cut one cycle's a hundredfold, and giving fragments that differ only in H their own sizes, in place of one, moved some onsets by over 200 K, in several functionals alike. Growth counts as the film's where it's near its composition, the precursor doesn't go on depositing with its residues, and no one foreign solid stays favoured, with over one atom a nm² of its foreign elements on the face, through all the doses (in unlimited growth, the precursor's) of the last cycle, or of most of the last ones where they swing. One usually is after some dose, so a real film may be impure. Growth doesn't count as self-limited where a longer dose of the precursor, or of a co-reactant with Al or Zn, was found to raise the deposit steeply, to several layers. All four functionals put every checked deposition from a halide, a carbonyl or RuO4 too far uphill, by about half of its enthalpy's mean size, so a lack of growth, or etching, may be false even where they agree. This model missed our pass mark against published processes (70% of each outcome right, and temperatures within 50 K, better than guessing their median and 75% in order). So did an earlier version, whose cases guided its changes. It ran at its own doses, on flat faces, and is fitted to no case, but wasn't built blind to any. Growth counted, self-limited or not, at any temperature that the paper tried, unless one foreign solid stayed favoured. The figures are rev-vdW-DF2's. Its new cases are too few for a pass. Of 6 processes that grew the metal, it grew it in 3, but all of those are just old cases with one more dose. In 6 that grew an oxide or a nitride, it grew no metal, but nothing else either. For 7 precursors, its temperatures of decomposition were a mean 219 K from the published ones (42% of the absolute temperature; +162 K with its sign), or 120 K (23%; +40 K) if their carbon can become graphite, against 85 K for guessing their median. Many of the published ones are only upper bounds, and one is disputed. On the old cases, which are no test of the changes, it grew the metal in 19 of the 24 that did (RPBE in 4, and rev-vdW-DF2 in 2 if every adsorbate crowds every other), and wrongly in 3 of the 11 that didn't. It was off by 78 K (16%; +58 K) in 18 lowest reported temperatures of growth, against 47 K for guessing, and by 267 K (50%; +255 K) in 8 of decomposition, or 126 K (24%; +37 K) with graphite, against 86 K. Temperatures outside 50 to 650 °C count as those ends, and without graphite 9 of the 15 precursors didn't decompose below 650 °C. Most of the processes that grew the metal burn the ligands of Ru, Rh or Ir, and none confirms the model's growth from a chloride, or of a silicide or an aluminide. The model also missed our pass mark on published processes for Co, Cu, Ni, Pt, W and four nitrides, with no silicide or aluminide among them. They were listed beforehand, but the model was then changed after runs on closely related cycles, and a few weren't calculated. In rev-vdW-DF2 it grew the metal in 13 of 15 that did (7 if every adsorbate crowds every other, and 4 in RPBE), though two of those were only a Cu precursor's own decomposition. The count stayed at 13 until more of nitrogen's steps were added, which made it 14, but that came after these results had been seen, so the gain is no test. It grew the metal in just 2 of 12 more that had been set aside as poorer tests. It grew a conducting nitride in 2 of 10 that did, and only from 450 °C. Of 28 that gave an oxide, another nitride or nothing, it wrongly grew the conductor in 11 (4 with that crowding), and nothing in 14. With O₂ or O₃ as the only co-reactant, all 12 processes of Co, Cu, Ni and W really gave oxides, but it gave the metal in 7. It was off by a mean 122 K (23% of the absolute temperature; +89 K with its sign) in 11 lowest reported temperatures of growth, most of all on the nitrides, against 79 K for guessing their median. In 11 temperatures of decomposition, many only bounds and none on Cu or Ni, it was off by 264 K (51%; +264 K), or 135 K (26%; +84 K) with graphite, against 66 K. Those figures count as 650 °C the 2 that didn't grow below that, and the 7 that didn't decompose (1 with graphite)."], "members": [{"member": "Mo(110)", "note": "Perhaps lower in RPBE. The precursor's carbon has no sink in the model's main runs, so any that stays shuts the face, and limits the growth by assumption. A lack of deposition by the precursor alone, or a window's upper end, is therefore no sign that it's stable. In the other limit, if its carbon can also become graphite with no barrier, which may be too easy, the precursor alone first goes on depositing at 125 °C in rev-vdW-DF2. Only bare C atoms and chains become graphite, so any other fragments can jam the face, and delay that by over 100 K. Near or below the simulated amounts of O*, DFT's layers rebuild the face or react, so their saturation is unsure, and a real face may go on reacting.", "rev-vdW-DF2": 398.0, "r²SCAN+rVV10": 423.0, "optB88-vdW": 398.0, "RPBE": 323.0}, {"member": "Mo(111)", "note": "The precursor's carbon has no sink in the model's main runs, so any that stays shuts the face, and limits the growth by assumption. A lack of deposition by the precursor alone, or a window's upper end, is therefore no sign that it's stable. In the other limit, if its carbon can also become graphite with no barrier, which may be too easy, the precursor alone first goes on depositing at 100 °C in rev-vdW-DF2. Only bare C atoms and chains become graphite, so any other fragments can jam the face, and delay that by over 100 K. In r²SCAN+rVV10 the equations couldn't be integrated at some temperatures up to 400 °C, which count as giving no growth.", "rev-vdW-DF2": 373.0, "r²SCAN+rVV10": 373.0, "optB88-vdW": 373.0, "RPBE": 498.0}, {"member": "Mo(321)", "note": "Perhaps lower in RPBE. In the model all sites are alike, and each fragment and top has the best place that was found, so on this face every site can act as the step's edge, and the terraces have no paths of their own. The precursor's carbon has no sink in the model's main runs, so any that stays shuts the face, and limits the growth by assumption. A lack of deposition by the precursor alone, or a window's upper end, is therefore no sign that it's stable. In the other limit, if its carbon can also become graphite with no barrier, which may be too easy, the precursor alone first goes on depositing at 100 °C in rev-vdW-DF2. Only bare C atoms and chains become graphite, so any other fragments can jam the face, and delay that by over 100 K. Near or below the simulated amounts of C*, DFT's layers rebuild the face or react, so their saturation is unsure, and a real face may go on reacting.", "rev-vdW-DF2": 373.0, "r²SCAN+rVV10": 423.0, "optB88-vdW": 373.0, "RPBE": 323.0}, {"member": "β-Mo₂N(001)", "note": "With shared crowding, 473 K. On a nitride the model has only some of the states through which a real cycle may run, and the metal has to lose its halogens and organic ligands before it joins the film. That can decide the outcome, so a lack of growth may be false. Any metal from the precursor by itself grows at this compound face's rates, though it would soon cover the face, so such growth may be false. The precursor's carbon has no sink in the model's main runs, so any that stays shuts the face, and limits the growth by assumption. A lack of deposition by the precursor alone, or a window's upper end, is therefore no sign that it's stable. In the other limit, if its carbon can also become graphite with no barrier, which may be too easy, the precursor alone first goes on depositing at 225 °C in rev-vdW-DF2. Only bare C atoms and chains become graphite, so any other fragments can jam the face, and delay that by over 100 K.", "rev-vdW-DF2": 523.0, "r²SCAN+rVV10": 523.0, "optB88-vdW": 448.0, "RPBE": 423.0}], "agreement": {"margin": 25.0, "all methods but RPBE": {"on_each_member's_sign": {"agree": 4, "disagree": 0}, "on_each_pair's_order": {"agree": 3, "disagree": 0, "too_close_to_tell": 3}}, "all methods": {"on_each_member's_sign": {"agree": 4, "disagree": 0}, "on_each_pair's_order": {"agree": 2, "disagree": 3, "too_close_to_tell": 1}}, "r²SCAN+rVV10 against rev-vdW-DF2": {"on_each_member's_sign": {"agree": 4, "disagree": 0}, "on_each_pair's_order": {"agree": 3, "disagree": 0, "too_close_to_tell": 3}, "mean_difference": 18.8, "mean_absolute_difference_as_percent_of_the_mean_size": 4.5, "mean_absolute_difference_in_changes_between_members_as_percent_of_their_mean_size": 36.8}, "optB88-vdW against rev-vdW-DF2": {"on_each_member's_sign": {"agree": 4, "disagree": 0}, "on_each_pair's_order": {"agree": 3, "disagree": 0, "too_close_to_tell": 3}, "mean_difference": -18.8, "mean_absolute_difference_as_percent_of_the_mean_size": 4.5, "mean_absolute_difference_in_changes_between_members_as_percent_of_their_mean_size": 47.4}, "RPBE against rev-vdW-DF2": {"on_each_member's_sign": {"agree": 4, "disagree": 0}, "on_each_pair's_order": {"agree": 2, "disagree": 1, "too_close_to_tell": 3}, "mean_difference": -25.0, "mean_absolute_difference_as_percent_of_the_mean_size": 21.0, "mean_absolute_difference_in_changes_between_members_as_percent_of_their_mean_size": 147.4}}}, {"quantity": "the lowest temperature at which one dose of the precursor by itself leaves a C atom a nm² in broken ligands, in K", "methods_and_checks": ["Our own mean-field simulations of thermal ALD on one face of the film, every 25 °C from 50 to 650 °C, with rate constants from plane-wave DFT: rev-vdW-DF2's structures and vibrations, and each functional's single points. Doses are 10 Pa of the precursor for 2 s and 100 Pa of each co-reactant for 10 s. optB88-vdW is close kin to rev-vdW-DF2, and RPBE has no dispersion, which can give a molecule a false barrier to landing. The model has only the film's own surface and buries free carbon only where a quantity says so, so it can miss the decomposition that ends a real window. It assumes that by-products never return, so that an uphill cycle can run, that a dose of Si or B limits itself, and that just one layer of a compound film can react in a cycle, and mixes freely. It also assumes that H and a co-reactant's own species don't crowd the precursor's, though in DFT's layers they do. Many windows rest on that, so a note gives rev-vdW-DF2's value with shared crowding where it differs. Each cycle has its own list of steps, whose choice can change a carbon-bearing precursor's growth hundreds of times, and decide whether there is any. A full layer can jam, since a step's products need their whole size in it, which can give a false lack of growth. Growth can be very sensitive to those sizes: making one residue 7% smaller cut one cycle's a hundredfold, and giving fragments that differ only in H their own sizes, in place of one, moved some onsets by over 200 K, in several functionals alike. Growth counts as the film's where it's near its composition, the precursor doesn't go on depositing with its residues, and no one foreign solid stays favoured, with over one atom a nm² of its foreign elements on the face, through all the doses (in unlimited growth, the precursor's) of the last cycle, or of most of the last ones where they swing. One usually is after some dose, so a real film may be impure. Growth doesn't count as self-limited where a longer dose of the precursor, or of a co-reactant with Al or Zn, was found to raise the deposit steeply, to several layers. All four functionals put every checked deposition from a halide, a carbonyl or RuO4 too far uphill, by about half of its enthalpy's mean size, so a lack of growth, or etching, may be false even where they agree. This model missed our pass mark against published processes (70% of each outcome right, and temperatures within 50 K, better than guessing their median and 75% in order). So did an earlier version, whose cases guided its changes. It ran at its own doses, on flat faces, and is fitted to no case, but wasn't built blind to any. Growth counted, self-limited or not, at any temperature that the paper tried, unless one foreign solid stayed favoured. The figures are rev-vdW-DF2's. Its new cases are too few for a pass. Of 6 processes that grew the metal, it grew it in 3, but all of those are just old cases with one more dose. In 6 that grew an oxide or a nitride, it grew no metal, but nothing else either. For 7 precursors, its temperatures of decomposition were a mean 219 K from the published ones (42% of the absolute temperature; +162 K with its sign), or 120 K (23%; +40 K) if their carbon can become graphite, against 85 K for guessing their median. Many of the published ones are only upper bounds, and one is disputed. On the old cases, which are no test of the changes, it grew the metal in 19 of the 24 that did (RPBE in 4, and rev-vdW-DF2 in 2 if every adsorbate crowds every other), and wrongly in 3 of the 11 that didn't. It was off by 78 K (16%; +58 K) in 18 lowest reported temperatures of growth, against 47 K for guessing, and by 267 K (50%; +255 K) in 8 of decomposition, or 126 K (24%; +37 K) with graphite, against 86 K. Temperatures outside 50 to 650 °C count as those ends, and without graphite 9 of the 15 precursors didn't decompose below 650 °C. Most of the processes that grew the metal burn the ligands of Ru, Rh or Ir, and none confirms the model's growth from a chloride, or of a silicide or an aluminide. The model also missed our pass mark on published processes for Co, Cu, Ni, Pt, W and four nitrides, with no silicide or aluminide among them. They were listed beforehand, but the model was then changed after runs on closely related cycles, and a few weren't calculated. In rev-vdW-DF2 it grew the metal in 13 of 15 that did (7 if every adsorbate crowds every other, and 4 in RPBE), though two of those were only a Cu precursor's own decomposition. The count stayed at 13 until more of nitrogen's steps were added, which made it 14, but that came after these results had been seen, so the gain is no test. It grew the metal in just 2 of 12 more that had been set aside as poorer tests. It grew a conducting nitride in 2 of 10 that did, and only from 450 °C. Of 28 that gave an oxide, another nitride or nothing, it wrongly grew the conductor in 11 (4 with that crowding), and nothing in 14. With O₂ or O₃ as the only co-reactant, all 12 processes of Co, Cu, Ni and W really gave oxides, but it gave the metal in 7. It was off by a mean 122 K (23% of the absolute temperature; +89 K with its sign) in 11 lowest reported temperatures of growth, most of all on the nitrides, against 79 K for guessing their median. In 11 temperatures of decomposition, many only bounds and none on Cu or Ni, it was off by 264 K (51%; +264 K), or 135 K (26%; +84 K) with graphite, against 66 K. Those figures count as 650 °C the 2 that didn't grow below that, and the 7 that didn't decompose (1 with graphite)."], "members": [{"member": "Mo(110)", "note": "The precursor's carbon has no sink in the model's main runs, so any that stays shuts the face, and limits the growth by assumption. A lack of deposition by the precursor alone, or a window's upper end, is therefore no sign that it's stable. In the other limit, if its carbon can also become graphite with no barrier, which may be too easy, the precursor alone first goes on depositing at 125 °C in rev-vdW-DF2. Only bare C atoms and chains become graphite, so any other fragments can jam the face, and delay that by over 100 K. Near or below the simulated amounts of O*, DFT's layers rebuild the face or react, so their saturation is unsure, and a real face may go on reacting.", "rev-vdW-DF2": 473.0, "r²SCAN+rVV10": 523.0, "optB88-vdW": 448.0, "RPBE": 398.0}, {"member": "Mo(111)", "note": "The precursor's carbon has no sink in the model's main runs, so any that stays shuts the face, and limits the growth by assumption. A lack of deposition by the precursor alone, or a window's upper end, is therefore no sign that it's stable. In the other limit, if its carbon can also become graphite with no barrier, which may be too easy, the precursor alone first goes on depositing at 100 °C in rev-vdW-DF2. Only bare C atoms and chains become graphite, so any other fragments can jam the face, and delay that by over 100 K. In r²SCAN+rVV10 the equations couldn't be integrated at some temperatures up to 400 °C, which count as giving no growth.", "rev-vdW-DF2": 373.0, "r²SCAN+rVV10": 373.0, "optB88-vdW": 373.0, "RPBE": 398.0}, {"member": "Mo(321)", "note": "Perhaps lower in RPBE. In the model all sites are alike, and each fragment and top has the best place that was found, so on this face every site can act as the step's edge, and the terraces have no paths of their own. The precursor's carbon has no sink in the model's main runs, so any that stays shuts the face, and limits the growth by assumption. A lack of deposition by the precursor alone, or a window's upper end, is therefore no sign that it's stable. In the other limit, if its carbon can also become graphite with no barrier, which may be too easy, the precursor alone first goes on depositing at 100 °C in rev-vdW-DF2. Only bare C atoms and chains become graphite, so any other fragments can jam the face, and delay that by over 100 K. Near or below the simulated amounts of C*, DFT's layers rebuild the face or react, so their saturation is unsure, and a real face may go on reacting.", "rev-vdW-DF2": 348.0, "r²SCAN+rVV10": 373.0, "optB88-vdW": 348.0, "RPBE": 323.0}, {"member": "β-Mo₂N(001)", "note": "With shared crowding, 748 K. On a nitride the model has only some of the states through which a real cycle may run, and the metal has to lose its halogens and organic ligands before it joins the film. That can decide the outcome, so a lack of growth may be false. Any metal from the precursor by itself grows at this compound face's rates, though it would soon cover the face, so such growth may be false. The precursor's carbon has no sink in the model's main runs, so any that stays shuts the face, and limits the growth by assumption. A lack of deposition by the precursor alone, or a window's upper end, is therefore no sign that it's stable. In the other limit, if its carbon can also become graphite with no barrier, which may be too easy, the precursor alone first goes on depositing at 225 °C in rev-vdW-DF2. Only bare C atoms and chains become graphite, so any other fragments can jam the face, and delay that by over 100 K.", "rev-vdW-DF2": 498.0, "r²SCAN+rVV10": 523.0, "optB88-vdW": 448.0, "RPBE": 548.0}], "agreement": {"margin": 25.0, "all methods but RPBE": {"on_each_member's_sign": {"agree": 4, "disagree": 0}, "on_each_pair's_order": {"agree": 4, "disagree": 0, "too_close_to_tell": 2}}, "all methods": {"on_each_member's_sign": {"agree": 4, "disagree": 0}, "on_each_pair's_order": {"agree": 3, "disagree": 0, "too_close_to_tell": 3}}, "r²SCAN+rVV10 against rev-vdW-DF2": {"on_each_member's_sign": {"agree": 4, "disagree": 0}, "on_each_pair's_order": {"agree": 4, "disagree": 0, "too_close_to_tell": 2}, "mean_difference": 25.0, "mean_absolute_difference_as_percent_of_the_mean_size": 5.9, "mean_absolute_difference_in_changes_between_members_as_percent_of_their_mean_size": 27.3}, "optB88-vdW against rev-vdW-DF2": {"on_each_member's_sign": {"agree": 4, "disagree": 0}, "on_each_pair's_order": {"agree": 4, "disagree": 0, "too_close_to_tell": 2}, "mean_difference": -18.8, "mean_absolute_difference_as_percent_of_the_mean_size": 4.4, "mean_absolute_difference_in_changes_between_members_as_percent_of_their_mean_size": 31.8}, "RPBE against rev-vdW-DF2": {"on_each_member's_sign": {"agree": 4, "disagree": 0}, "on_each_pair's_order": {"agree": 3, "disagree": 0, "too_close_to_tell": 3}, "mean_difference": -6.25, "mean_absolute_difference_as_percent_of_the_mean_size": 10.3, "mean_absolute_difference_in_changes_between_members_as_percent_of_their_mean_size": 77.3}}}, {"quantity": "the lowest temperature at which the precursor by itself goes on depositing if its carbon can also become graphite with no barrier, in K", "methods_and_checks": ["Our own mean-field simulations of thermal ALD on one face of the film, every 25 °C from 50 to 650 °C, with rate constants from plane-wave DFT: rev-vdW-DF2's structures and vibrations, and each functional's single points. Doses are 10 Pa of the precursor for 2 s and 100 Pa of each co-reactant for 10 s. optB88-vdW is close kin to rev-vdW-DF2, and RPBE has no dispersion, which can give a molecule a false barrier to landing. The model has only the film's own surface and buries free carbon only where a quantity says so, so it can miss the decomposition that ends a real window. It assumes that by-products never return, so that an uphill cycle can run, that a dose of Si or B limits itself, and that just one layer of a compound film can react in a cycle, and mixes freely. It also assumes that H and a co-reactant's own species don't crowd the precursor's, though in DFT's layers they do. Many windows rest on that, so a note gives rev-vdW-DF2's value with shared crowding where it differs. Each cycle has its own list of steps, whose choice can change a carbon-bearing precursor's growth hundreds of times, and decide whether there is any. A full layer can jam, since a step's products need their whole size in it, which can give a false lack of growth. Growth can be very sensitive to those sizes: making one residue 7% smaller cut one cycle's a hundredfold, and giving fragments that differ only in H their own sizes, in place of one, moved some onsets by over 200 K, in several functionals alike. Growth counts as the film's where it's near its composition, the precursor doesn't go on depositing with its residues, and no one foreign solid stays favoured, with over one atom a nm² of its foreign elements on the face, through all the doses (in unlimited growth, the precursor's) of the last cycle, or of most of the last ones where they swing. One usually is after some dose, so a real film may be impure. Growth doesn't count as self-limited where a longer dose of the precursor, or of a co-reactant with Al or Zn, was found to raise the deposit steeply, to several layers. All four functionals put every checked deposition from a halide, a carbonyl or RuO4 too far uphill, by about half of its enthalpy's mean size, so a lack of growth, or etching, may be false even where they agree. This model missed our pass mark against published processes (70% of each outcome right, and temperatures within 50 K, better than guessing their median and 75% in order). So did an earlier version, whose cases guided its changes. It ran at its own doses, on flat faces, and is fitted to no case, but wasn't built blind to any. Growth counted, self-limited or not, at any temperature that the paper tried, unless one foreign solid stayed favoured. The figures are rev-vdW-DF2's. Its new cases are too few for a pass. Of 6 processes that grew the metal, it grew it in 3, but all of those are just old cases with one more dose. In 6 that grew an oxide or a nitride, it grew no metal, but nothing else either. For 7 precursors, its temperatures of decomposition were a mean 219 K from the published ones (42% of the absolute temperature; +162 K with its sign), or 120 K (23%; +40 K) if their carbon can become graphite, against 85 K for guessing their median. Many of the published ones are only upper bounds, and one is disputed. On the old cases, which are no test of the changes, it grew the metal in 19 of the 24 that did (RPBE in 4, and rev-vdW-DF2 in 2 if every adsorbate crowds every other), and wrongly in 3 of the 11 that didn't. It was off by 78 K (16%; +58 K) in 18 lowest reported temperatures of growth, against 47 K for guessing, and by 267 K (50%; +255 K) in 8 of decomposition, or 126 K (24%; +37 K) with graphite, against 86 K. Temperatures outside 50 to 650 °C count as those ends, and without graphite 9 of the 15 precursors didn't decompose below 650 °C. Most of the processes that grew the metal burn the ligands of Ru, Rh or Ir, and none confirms the model's growth from a chloride, or of a silicide or an aluminide. The model also missed our pass mark on published processes for Co, Cu, Ni, Pt, W and four nitrides, with no silicide or aluminide among them. They were listed beforehand, but the model was then changed after runs on closely related cycles, and a few weren't calculated. In rev-vdW-DF2 it grew the metal in 13 of 15 that did (7 if every adsorbate crowds every other, and 4 in RPBE), though two of those were only a Cu precursor's own decomposition. The count stayed at 13 until more of nitrogen's steps were added, which made it 14, but that came after these results had been seen, so the gain is no test. It grew the metal in just 2 of 12 more that had been set aside as poorer tests. It grew a conducting nitride in 2 of 10 that did, and only from 450 °C. Of 28 that gave an oxide, another nitride or nothing, it wrongly grew the conductor in 11 (4 with that crowding), and nothing in 14. With O₂ or O₃ as the only co-reactant, all 12 processes of Co, Cu, Ni and W really gave oxides, but it gave the metal in 7. It was off by a mean 122 K (23% of the absolute temperature; +89 K with its sign) in 11 lowest reported temperatures of growth, most of all on the nitrides, against 79 K for guessing their median. In 11 temperatures of decomposition, many only bounds and none on Cu or Ni, it was off by 264 K (51%; +264 K), or 135 K (26%; +84 K) with graphite, against 66 K. Those figures count as 650 °C the 2 that didn't grow below that, and the 7 that didn't decompose (1 with graphite)."], "members": [{"member": "Mo(110)", "note": "Perhaps lower in RPBE. The precursor's carbon has no sink in the model's main runs, so any that stays shuts the face, and limits the growth by assumption. A lack of deposition by the precursor alone, or a window's upper end, is therefore no sign that it's stable. In the other limit, if its carbon can also become graphite with no barrier, which may be too easy, the precursor alone first goes on depositing at 125 °C in rev-vdW-DF2. Only bare C atoms and chains become graphite, so any other fragments can jam the face, and delay that by over 100 K. Near or below the simulated amounts of O*, DFT's layers rebuild the face or react, so their saturation is unsure, and a real face may go on reacting.", "rev-vdW-DF2": 398.0, "r²SCAN+rVV10": 423.0, "optB88-vdW": 398.0, "RPBE": 323.0}, {"member": "Mo(111)", "note": "The precursor's carbon has no sink in the model's main runs, so any that stays shuts the face, and limits the growth by assumption. A lack of deposition by the precursor alone, or a window's upper end, is therefore no sign that it's stable. In the other limit, if its carbon can also become graphite with no barrier, which may be too easy, the precursor alone first goes on depositing at 100 °C in rev-vdW-DF2. Only bare C atoms and chains become graphite, so any other fragments can jam the face, and delay that by over 100 K. In r²SCAN+rVV10 the equations couldn't be integrated at some temperatures up to 400 °C, which count as giving no growth.", "rev-vdW-DF2": 373.0, "r²SCAN+rVV10": 373.0, "optB88-vdW": 373.0, "RPBE": 498.0}, {"member": "Mo(321)", "note": "Perhaps lower in RPBE. In the model all sites are alike, and each fragment and top has the best place that was found, so on this face every site can act as the step's edge, and the terraces have no paths of their own. The precursor's carbon has no sink in the model's main runs, so any that stays shuts the face, and limits the growth by assumption. A lack of deposition by the precursor alone, or a window's upper end, is therefore no sign that it's stable. In the other limit, if its carbon can also become graphite with no barrier, which may be too easy, the precursor alone first goes on depositing at 100 °C in rev-vdW-DF2. Only bare C atoms and chains become graphite, so any other fragments can jam the face, and delay that by over 100 K. Near or below the simulated amounts of C*, DFT's layers rebuild the face or react, so their saturation is unsure, and a real face may go on reacting.", "rev-vdW-DF2": 373.0, "r²SCAN+rVV10": 423.0, "optB88-vdW": 373.0, "RPBE": 323.0}, {"member": "β-Mo₂N(001)", "note": "With shared crowding, 473 K. On a nitride the model has only some of the states through which a real cycle may run, and the metal has to lose its halogens and organic ligands before it joins the film. That can decide the outcome, so a lack of growth may be false. Any metal from the precursor by itself grows at this compound face's rates, though it would soon cover the face, so such growth may be false. The precursor's carbon has no sink in the model's main runs, so any that stays shuts the face, and limits the growth by assumption. A lack of deposition by the precursor alone, or a window's upper end, is therefore no sign that it's stable. In the other limit, if its carbon can also become graphite with no barrier, which may be too easy, the precursor alone first goes on depositing at 225 °C in rev-vdW-DF2. Only bare C atoms and chains become graphite, so any other fragments can jam the face, and delay that by over 100 K.", "rev-vdW-DF2": 498.0, "r²SCAN+rVV10": 523.0, "optB88-vdW": 448.0, "RPBE": 423.0}], "agreement": {"margin": 25.0, "all methods but RPBE": {"on_each_member's_sign": {"agree": 4, "disagree": 0}, "on_each_pair's_order": {"agree": 3, "disagree": 0, "too_close_to_tell": 3}}, "all methods": {"on_each_member's_sign": {"agree": 4, "disagree": 0}, "on_each_pair's_order": {"agree": 2, "disagree": 3, "too_close_to_tell": 1}}, "r²SCAN+rVV10 against rev-vdW-DF2": {"on_each_member's_sign": {"agree": 4, "disagree": 0}, "on_each_pair's_order": {"agree": 3, "disagree": 0, "too_close_to_tell": 3}, "mean_difference": 25.0, "mean_absolute_difference_as_percent_of_the_mean_size": 6.1, "mean_absolute_difference_in_changes_between_members_as_percent_of_their_mean_size": 37.5}, "optB88-vdW against rev-vdW-DF2": {"on_each_member's_sign": {"agree": 4, "disagree": 0}, "on_each_pair's_order": {"agree": 3, "disagree": 0, "too_close_to_tell": 3}, "mean_difference": -12.5, "mean_absolute_difference_as_percent_of_the_mean_size": 3.0, "mean_absolute_difference_in_changes_between_members_as_percent_of_their_mean_size": 37.5}, "RPBE against rev-vdW-DF2": {"on_each_member's_sign": {"agree": 4, "disagree": 0}, "on_each_pair's_order": {"agree": 2, "disagree": 1, "too_close_to_tell": 3}, "mean_difference": -18.8, "mean_absolute_difference_as_percent_of_the_mean_size": 19.8, "mean_absolute_difference_in_changes_between_members_as_percent_of_their_mean_size": 156.2}}}, {"quantity": "the width of the film's window of self-limited growth up to 400 °C, in K (25 for each temperature in it)", "methods_and_checks": ["Our own mean-field simulations of thermal ALD on one face of the film, every 25 °C from 50 to 650 °C, with rate constants from plane-wave DFT: rev-vdW-DF2's structures and vibrations, and each functional's single points. Doses are 10 Pa of the precursor for 2 s and 100 Pa of each co-reactant for 10 s. optB88-vdW is close kin to rev-vdW-DF2, and RPBE has no dispersion, which can give a molecule a false barrier to landing. The model has only the film's own surface and buries free carbon only where a quantity says so, so it can miss the decomposition that ends a real window. It assumes that by-products never return, so that an uphill cycle can run, that a dose of Si or B limits itself, and that just one layer of a compound film can react in a cycle, and mixes freely. It also assumes that H and a co-reactant's own species don't crowd the precursor's, though in DFT's layers they do. Many windows rest on that, so a note gives rev-vdW-DF2's value with shared crowding where it differs. Each cycle has its own list of steps, whose choice can change a carbon-bearing precursor's growth hundreds of times, and decide whether there is any. A full layer can jam, since a step's products need their whole size in it, which can give a false lack of growth. Growth can be very sensitive to those sizes: making one residue 7% smaller cut one cycle's a hundredfold, and giving fragments that differ only in H their own sizes, in place of one, moved some onsets by over 200 K, in several functionals alike. Growth counts as the film's where it's near its composition, the precursor doesn't go on depositing with its residues, and no one foreign solid stays favoured, with over one atom a nm² of its foreign elements on the face, through all the doses (in unlimited growth, the precursor's) of the last cycle, or of most of the last ones where they swing. One usually is after some dose, so a real film may be impure. Growth doesn't count as self-limited where a longer dose of the precursor, or of a co-reactant with Al or Zn, was found to raise the deposit steeply, to several layers. All four functionals put every checked deposition from a halide, a carbonyl or RuO4 too far uphill, by about half of its enthalpy's mean size, so a lack of growth, or etching, may be false even where they agree. This model missed our pass mark against published processes (70% of each outcome right, and temperatures within 50 K, better than guessing their median and 75% in order). So did an earlier version, whose cases guided its changes. It ran at its own doses, on flat faces, and is fitted to no case, but wasn't built blind to any. Growth counted, self-limited or not, at any temperature that the paper tried, unless one foreign solid stayed favoured. The figures are rev-vdW-DF2's. Its new cases are too few for a pass. Of 6 processes that grew the metal, it grew it in 3, but all of those are just old cases with one more dose. In 6 that grew an oxide or a nitride, it grew no metal, but nothing else either. For 7 precursors, its temperatures of decomposition were a mean 219 K from the published ones (42% of the absolute temperature; +162 K with its sign), or 120 K (23%; +40 K) if their carbon can become graphite, against 85 K for guessing their median. Many of the published ones are only upper bounds, and one is disputed. On the old cases, which are no test of the changes, it grew the metal in 19 of the 24 that did (RPBE in 4, and rev-vdW-DF2 in 2 if every adsorbate crowds every other), and wrongly in 3 of the 11 that didn't. It was off by 78 K (16%; +58 K) in 18 lowest reported temperatures of growth, against 47 K for guessing, and by 267 K (50%; +255 K) in 8 of decomposition, or 126 K (24%; +37 K) with graphite, against 86 K. Temperatures outside 50 to 650 °C count as those ends, and without graphite 9 of the 15 precursors didn't decompose below 650 °C. Most of the processes that grew the metal burn the ligands of Ru, Rh or Ir, and none confirms the model's growth from a chloride, or of a silicide or an aluminide. The model also missed our pass mark on published processes for Co, Cu, Ni, Pt, W and four nitrides, with no silicide or aluminide among them. They were listed beforehand, but the model was then changed after runs on closely related cycles, and a few weren't calculated. In rev-vdW-DF2 it grew the metal in 13 of 15 that did (7 if every adsorbate crowds every other, and 4 in RPBE), though two of those were only a Cu precursor's own decomposition. The count stayed at 13 until more of nitrogen's steps were added, which made it 14, but that came after these results had been seen, so the gain is no test. It grew the metal in just 2 of 12 more that had been set aside as poorer tests. It grew a conducting nitride in 2 of 10 that did, and only from 450 °C. Of 28 that gave an oxide, another nitride or nothing, it wrongly grew the conductor in 11 (4 with that crowding), and nothing in 14. With O₂ or O₃ as the only co-reactant, all 12 processes of Co, Cu, Ni and W really gave oxides, but it gave the metal in 7. It was off by a mean 122 K (23% of the absolute temperature; +89 K with its sign) in 11 lowest reported temperatures of growth, most of all on the nitrides, against 79 K for guessing their median. In 11 temperatures of decomposition, many only bounds and none on Cu or Ni, it was off by 264 K (51%; +264 K), or 135 K (26%; +84 K) with graphite, against 66 K. Those figures count as 650 °C the 2 that didn't grow below that, and the 7 that didn't decompose (1 with graphite)."], "members": [{"member": "Mo(110)", "note": "The precursor's carbon has no sink in the model's main runs, so any that stays shuts the face, and limits the growth by assumption. A lack of deposition by the precursor alone, or a window's upper end, is therefore no sign that it's stable. In the other limit, if its carbon can also become graphite with no barrier, which may be too easy, the precursor alone first goes on depositing at 125 °C in rev-vdW-DF2. Only bare C atoms and chains become graphite, so any other fragments can jam the face, and delay that by over 100 K. Near or below the simulated amounts of NH*, N* and O*, DFT's layers rebuild the face or react, so their saturation is unsure, and a real face may go on reacting.", "rev-vdW-DF2": 0.0, "r²SCAN+rVV10": 0.0, "optB88-vdW": 0.0, "RPBE": 0.0}, {"member": "Mo(111)", "note": "The precursor's carbon has no sink in the model's main runs, so any that stays shuts the face, and limits the growth by assumption. A lack of deposition by the precursor alone, or a window's upper end, is therefore no sign that it's stable. In the other limit, if its carbon can also become graphite with no barrier, which may be too easy, the precursor alone first goes on depositing at 100 °C in rev-vdW-DF2. Only bare C atoms and chains become graphite, so any other fragments can jam the face, and delay that by over 100 K. In r²SCAN+rVV10 the equations couldn't be integrated at some temperatures up to 400 °C, which count as giving no growth. Growth counts as self-limited at 200 °C in optB88-vdW, though it's unlimited at a lower temperature. Only thresholds tell the two apart, so it may still rise in step with the dose. Near or below the simulated amounts of N*, DFT's layers rebuild the face or react, so their saturation is unsure, and a real face may go on reacting.", "rev-vdW-DF2": 0.0, "r²SCAN+rVV10": 0.0, "optB88-vdW": 0.0, "RPBE": 0.0}, {"member": "Mo(321)", "note": "In the model all sites are alike, and each fragment and top has the best place that was found, so on this face every site can act as the step's edge, and the terraces have no paths of their own. The precursor's carbon has no sink in the model's main runs, so any that stays shuts the face, and limits the growth by assumption. A lack of deposition by the precursor alone, or a window's upper end, is therefore no sign that it's stable. In the other limit, if its carbon can also become graphite with no barrier, which may be too easy, the precursor alone first goes on depositing at 100 °C in rev-vdW-DF2. Only bare C atoms and chains become graphite, so any other fragments can jam the face, and delay that by over 100 K. Growth counts as self-limited at 175 and 225 to 250 °C in r²SCAN+rVV10; 200 to 225 °C in optB88-vdW; 150 to 200 °C in RPBE, though it's unlimited at a lower temperature. Only thresholds tell the two apart, so it may still rise in step with the dose. Near or below the simulated amounts of C* and N*, DFT's layers rebuild the face or react, so their saturation is unsure, and a real face may go on reacting.", "rev-vdW-DF2": 0.0, "r²SCAN+rVV10": 0.0, "optB88-vdW": 0.0, "RPBE": 0.0}, {"member": "β-Mo₂N(001)", "note": "On a nitride the model has only some of the states through which a real cycle may run, and the metal has to lose its halogens and organic ligands before it joins the film. That can decide the outcome, so a lack of growth may be false. In rev-vdW-DF2 a deposit of another composition grows at 225 to 650 °C, which doesn't count as the film. At 225 °C the solids gain 1.0 N for each Mo. Any metal from the precursor by itself grows at this compound face's rates, though it would soon cover the face, so such growth may be false. The precursor's carbon has no sink in the model's main runs, so any that stays shuts the face, and limits the growth by assumption. A lack of deposition by the precursor alone, or a window's upper end, is therefore no sign that it's stable. In the other limit, if its carbon can also become graphite with no barrier, which may be too easy, the precursor alone first goes on depositing at 225 °C in rev-vdW-DF2. Only bare C atoms and chains become graphite, so any other fragments can jam the face, and delay that by over 100 K. At 225 °C in r²SCAN+rVV10, where no growth is given, Mo starts to deposit within 200 more cycles, though perhaps not as the pure film. A functional was run so long at one temperature at most, so growth may start late at others too. In rev-vdW-DF2 at 250 to 400 °C a dose converts or removes nearly all of the main solid in the one layer within reach, so with a deeper reach it might go on. Near or below the simulated amounts of N*, DFT's layers rebuild the face or react, so their saturation is unsure, and a real face may go on reacting.", "rev-vdW-DF2": 0.0, "r²SCAN+rVV10": 0.0, "optB88-vdW": 0.0, "RPBE": 0.0}], "agreement": {"margin": 25.0, "all methods but RPBE": {"on_each_member's_sign": {"agree": 0, "disagree": 0, "too_close_to_tell": 4}, "on_each_pair's_order": {"agree": 0, "disagree": 0, "too_close_to_tell": 6}}, "all methods": {"on_each_member's_sign": {"agree": 0, "disagree": 0, "too_close_to_tell": 4}, "on_each_pair's_order": {"agree": 0, "disagree": 0, "too_close_to_tell": 6}}, "r²SCAN+rVV10 against rev-vdW-DF2": {"on_each_member's_sign": {"agree": 0, "disagree": 0, "too_close_to_tell": 4}, "on_each_pair's_order": {"agree": 0, "disagree": 0, "too_close_to_tell": 6}, "mean_difference": 0.0, "mean_absolute_difference_as_percent_of_the_mean_size": null, "mean_absolute_difference_in_changes_between_members_as_percent_of_their_mean_size": null}, "optB88-vdW against rev-vdW-DF2": {"on_each_member's_sign": {"agree": 0, "disagree": 0, "too_close_to_tell": 4}, "on_each_pair's_order": {"agree": 0, "disagree": 0, "too_close_to_tell": 6}, "mean_difference": 0.0, "mean_absolute_difference_as_percent_of_the_mean_size": null, "mean_absolute_difference_in_changes_between_members_as_percent_of_their_mean_size": null}, "RPBE against rev-vdW-DF2": {"on_each_member's_sign": {"agree": 0, "disagree": 0, "too_close_to_tell": 4}, "on_each_pair's_order": {"agree": 0, "disagree": 0, "too_close_to_tell": 6}, "mean_difference": 0.0, "mean_absolute_difference_as_percent_of_the_mean_size": null, "mean_absolute_difference_in_changes_between_members_as_percent_of_their_mean_size": null}}}]}